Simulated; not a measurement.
{"formula": "Lu(NO3)(OH)2", "space_group": "P2_1", "property": "effective masses", "method": {"name": "r²SCAN+rVV10 without spin–orbit coupling or phonons, as the bare bands' conductivity masses, averaged over each edge's carriers at 300 K", "program": "The DFT code and BoltzTraP2 26.3.1"}, "notes": ["The layers lie in the ab plane.", "A carrier's mass is the harmonic mean over directions.", "The distance to the next band is the least at one k-point, among the states within 0.1 eV of the edge.", "r²SCAN puts lutetium's filled 4f level too high, so it may form the valence top here or mix into it, where a real crystal's doesn't.", "Coordinates of k are in the reciprocal axes of the conventional cell.", "The remaining notes are on the crystal's structure and ground state.", "The gap in r²SCAN+rVV10 is typically 20 to 30% too narrow, by our tests."], "caution": "Some of these results are doubtful; see the notes after them.", "values": {"electron_mass_mₑ": 10, "electron_masses_by_direction_mₑ": {"along b": 5.5, "at 5° from the normal to the bc plane": 12, "at 5° from c": 41}, "electron_mass_within_layers_mₑ": 7.6, "electron_density_of_states_mass_mₑ": 16, "effective_density_of_conduction_states_at_300_K_per_cm3": 1.6e+21, "conduction_bottom_at": "near k = (0.49, 0.33, −0.48)", "distance_to_the_next_conduction_band_eV": 0.0, "hole_mass_mₑ": 9.8, "hole_masses_by_direction_mₑ": {"along a": 7.3, "along b": 8.0, "normal to the ab plane": 23}, "hole_mass_within_layers_mₑ": 7.6, "hole_density_of_states_mass_mₑ": 18, "effective_density_of_valence_states_at_300_K_per_cm3": 1.9e+21, "valence_top_at": "near k = (0.4, 0.36, −0.26)", "distance_to_the_next_valence_band_eV": 0.0}, "structure": {"cell": {"a": 6.131, "b": 3.543, "c": 7.685, "beta": 95.65}, "sites": [["Lu", "2a", 0.2393, 0, 0.4121], ["N", "2a", 0.2781, 0.3493, 0.08], ["H", "2a", 0.0916, 0.0073, 0.7535], ["H", "2a", 0.3315, 0.4841, 0.6908], ["O", "2a", 0.017, 0.0103, 0.6366], ["O", "2a", 0.1455, 0.0866, 0.101], ["O", "2a", 0.311, 0.4693, 0.9369], ["O", "2a", 0.3763, 0.4934, 0.5739], ["O", "2a", 0.38, 0.4828, 0.2203]], "relaxed_in": "r²SCAN+rVV10", "starting_structure": "a guess, made by putting other elements into another crystal's structure, and relaxing or resizing it with learned potentials"}, "ground_state": {"method": "r²SCAN+rVV10", "program": "dft", "energy_above_hull_meV_per_atom": 0, "magnetic_order": "none"}, "notes_on_the_results": {"notes": ["The conduction band comes within 0.02 eV of its bottom at a point near k = (0.4, 0.36, −0.26) too."], "on_the_method": {"known_error": "We have no test on bands as narrow as its electrons' and holes', whose masses depend strongly on the functional, and whose real carriers often hop as small polarons."}}, "run_times": {"this_property": ["r²SCAN+rVV10 single point with band energies, 5 runs (18 atoms, 60 k-points): from 13 s (bands at 95 k-points) to 32 s (bands at 320 k-points) on 16 vCPUs, summing to 1.7 min.", "r²SCAN+rVV10 single point with band energies (18 atoms, 60 k-points, bands at 2 k-points): 20 s on 4 vCPUs (Intel Xeon).", "BoltzTraP2, band interpolation and Boltzmann transport (18 atoms, 6 bands, 514 irreducible k-points): 9 s on 4 vCPUs (AMD EPYC).", "Together these used 29 vCPU-minutes."]}}